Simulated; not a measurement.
{"formula": "CuOsF7", "space_group": "Imma", "property": "effective masses", "method": {"name": "r²SCAN without spin–orbit coupling or phonons, as the bare bands' conductivity masses, averaged over each edge's carriers at 300 K", "program": "The DFT code and BoltzTraP2 26.3.1"}, "notes": ["A carrier's mass is the harmonic mean over directions.", "The distance to the next band is the least at one k-point, among the states within 0.1 eV of the edge.", "The masses are averaged over magnetic domains.", "Spin–orbit coupling on its heavy atoms can change the masses markedly.", "The moments are held in their order, which a real crystal may have lost at 300 K. Another order, even of nearly the same energy, can halve or double a heavy mass.", "Coordinates of k are in the reciprocal axes of the conventional cell.", "The remaining notes are on the crystal's structure and ground state.", "The magnetic orders were compared without spin–orbit coupling, which is strong on Os, and can change which is lowest.", "r²SCAN can choose the wrong magnetic order, or give one to a crystal that really has none."], "caution": "Some of these results are doubtful; see the notes after them.", "values": {"electron_mass_mₑ": 7.2, "electron_masses_by_direction_mₑ": {"along b": 4.7, "along a": 8.1, "along c": 12}, "electron_density_of_states_mass_mₑ": 7.6, "effective_density_of_conduction_states_at_300_K_per_cm3": 5.3e+20, "conduction_bottom_at": "zone-boundary point k = (0.5, 0, 0.5)", "distance_to_the_next_conduction_band_of_its_spin_eV": 0.48, "hole_mass_mₑ": 5.2, "hole_masses_by_direction_mₑ": {"along b": 3.3, "along c": 7.3, "along a": 7.6}, "hole_density_of_states_mass_mₑ": 7.1, "effective_density_of_valence_states_at_300_K_per_cm3": 4.8e+20, "valence_top_at": "zone-boundary point k = (0.5, 0.5, 0)", "distance_to_the_next_valence_band_of_its_spin_eV": 0.0}, "structure": {"cell": {"a": 7.026, "b": 11.151, "c": 6.937}, "sites": [["Cu", "4c", 0.25, 0.25, 0.25], ["Os", "4a", 0, 0, 0], ["F", "4e", 0, 0.25, 0.3298], ["F", "8h", 0, 0.0295, 0.7354], ["F", "16j", 0.1897, 0.1197, 0.037]], "relaxed_in": "r²SCAN", "starting_structure": "a guess, made by putting other elements into another crystal's structure, and relaxing or resizing it with learned potentials"}, "ground_state": {"method": "r²SCAN", "program": "dft", "energy_above_hull_meV_per_atom": 6, "magnetic_order": "antiferromagnetic"}, "notes_on_the_results": {"notes": ["The gap of these bands, 1.15 eV, is well under HSE06's, 3.34, but HSE06 can overstate the gaps of such compounds, so either may be the nearer.", "The remaining notes are on the crystal's structure and ground state.", "In rougher runs, whose k-points may differ, another magnetic order lies only 1.9 meV per Cu or Os atom above the one that is given, and has a gap in r²SCAN that is about 0.3 eV narrower.", "In its magnetic order, a distortion strains the crystal by up to 1.0% and shifts atoms by up to 0.03 Å, which is averaged out in the structure that is given.", "Without a U, the gap in r²SCAN of a compound with moments on an open d shell can be several times too narrow."], "on_the_method": {"known_error": "We have no test on magnets or on bands as narrow as its electrons' and holes', whose masses depend strongly on the functional, and whose real carriers often hop as small polarons."}}, "run_times": {"this_property": ["r²SCAN single point with band energies, 5 runs (18 atoms, 144 k-points, spin-polarised): from 50 s (bands at 101 k-points) to 1.9 min (bands at 320 k-points) on 16 vCPUs (Intel Xeon), summing to 5.5 min.", "BoltzTraP2, band interpolation and Boltzmann transport (18 atoms, 8 bands, 497 irreducible k-points): 8 s on 4 vCPUs (Intel Xeon).", "Together these used 89 vCPU-minutes."]}}